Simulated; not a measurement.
{"formula": "Hf2O(AsO4)2", "space_group": "C2/m", "property": "elastic stiffness", "method": {"name": "r²SCAN, from the stresses under strains of about 1% with the atoms relaxed, at 0 K", "program": "dft", "known_error": "In our tests of r²SCAN on semiconductors and insulators without moments, the bulk modulus was typically 6% from the measured one (167 crystals), and the shear modulus 4%, mostly too high (57)."}, "notes": ["The constants are the independent ones, in Voigt's notation, with x along a and y in the plane of a and b.", "The first three moduli are a polycrystal's, as Hill's means of Reuss's and Voigt's bounds, and they give the sound speeds and the Debye temperature. The hydrostatic bulk modulus is a single crystal's, in the limit of zero pressure. The minimum conductivity is Cahill's estimate of what vibrations alone would carry in the same solid fully disordered, at high temperature, and isn't the crystal's.", "An elastically stable crystal can still have unstable vibrations.", "The values leave out spin–orbit coupling.", "The remaining notes are on the crystal's structure and ground state.", "The gap in r²SCAN is typically 20 to 30% too narrow, by our tests."], "caution": "Some of these results are doubtful; see the notes after them.", "structure": {"cell": {"a": 13.953, "b": 6.828, "c": 10.357, "beta": 132.37}, "sites": [["Hf", "4i", 0.0448, 0, 0.3603], ["Hf", "4i", 0.1496, 0, 0.0937], ["As", "4i", 0.2513, 0, 0.8386], ["As", "4i", 0.3736, 0, 0.5437], ["O", "4i", 0.0421, 0, 0.1569], ["O", "4i", 0.1113, 0, 0.6242], ["O", "4i", 0.168, 0, 0.9058], ["O", "4i", 0.2446, 0, 0.5271], ["O", "4i", 0.3222, 0, 0.3429], ["O", "8j", 0.0363, 0.2998, 0.3498], ["O", "8j", 0.1588, 0.3012, 0.0952]], "relaxed_in": "r²SCAN", "starting_structure": "a guess, made by putting other elements into another crystal's structure, and relaxing or resizing it with learned potentials"}, "values": {"bulk_modulus_GPa": 81.7, "shear_modulus_GPa": 45.3, "young_modulus_GPa": 115, "poisson_ratio": 0.27, "elastically_stable": true, "elastic_constants_GPa": {"C11": 130, "C12": 66.5, "C13": 22.3, "C22": 338, "C23": 49.8, "C33": 138, "C44": 22.6, "C55": 55.0, "C66": 31.9, "C15": -18.1, "C25": 10.0, "C35": -35.2, "C46": 0.4}, "density_g_per_cm3": 5.93, "hydrostatic_bulk_modulus_GPa": 65.2, "bulk_modulus_bounds_GPa": [65.2, 98.2], "shear_modulus_bounds_GPa": [37.5, 53.1], "universal_anisotropy_index": 2.6, "bulk_over_shear_modulus": 1.8, "young_moduli_along_x_y_z_GPa": [110, 275, 106], "linear_compressibilities_along_x_y_z_per_TPa": [7.27, 0.14, 7.91], "longitudinal_sound_speed_km_per_s": 4.9, "transverse_sound_speed_km_per_s": 2.76, "mean_sound_speed_km_per_s": 3.07, "debye_temperature_K": 380, "minimum_lattice_thermal_conductivity_W_per_m_K": 1.0}, "ground_state": {"method": "r²SCAN", "program": "dft", "energy_above_hull_meV_per_atom": 0, "magnetic_order": "none"}, "notes_on_the_results": {"notes": ["The crystal is so anisotropic that its polycrystal's moduli are only a rough guide."]}, "run_times": {"this_property": ["r²SCAN relaxation in a fixed cell for the elastic constants, 9 runs (26 atoms, 60 k-points): from 10 s (1 step) to 75 s (6 steps) on 16 vCPUs, summing to 4.9 min."]}}